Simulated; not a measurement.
{"property": "ideal shear strength", "host": "Ge", "host_structure": "diamond-cubic", "load": "shear on (1 1 1) along [1 1 -2]", "guest": "Si on 1 of 16 Ge sites", "cell": "Ge15Si", "series": ["The ideal strength of diamond-cubic Ge in shear on (1 1 1) along [1 1 -2], with a guest on 1 of 16 Ge sites", "The ideal strength of diamond-cubic Ge in shear on (1 1 1) along [1 1 -2], by its share of Si on Ge sites"], "definition": "The crystal's (1 1 1) planes, whose normal is z, are sheared evenly towards [1 1 -2], which is x, with its atoms and the other five stresses relaxed. The guests form an ordered, neutral superlattice, whether or not so much would dissolve. Its planes of guests can set the peak, so a random solution's strength may be quite different. The ideal strength is the first peak of the true stress against the engineering strain, along a path that keeps the cell's periodicity and the symmetry that the load leaves. It is an upper bound for a crystal with no defects, and real ones usually fail far below it.", "method": "r²SCAN, PBEsol and RPBE each relaxed the crystal and followed its own path, in VASP 6.6.1 (a patched build), in a cell of 16 atoms with 216 k-points and Gaussian smearing of 0.1 eV. All values are from plane waves to 600 eV and the PAW datasets Ge_d_GW and Si. Stresses were corrected for the basis's Pulay stress. An optimiser of ours relaxed whatever the load's symmetry leaves free, until what was left should change the stress by about 1% or 0.02 GPa, though a point, even the peak, can be some 6% high where the crystal is about to give way. The highest point was then nudged, within that symmetry, and relaxed again more tightly. A fall of under 2% or 0.1 GPa isn't counted as a peak. The peak is the highest calculated point, so its strain can be off by half a step, and its stress can be about 2% low. HSE06 is a single point at r²SCAN's peak, on 8 k-points. Its stress is the slope of its energy along that path, with r²SCAN's change to the finer mesh added, so it only estimates its own peak. The runs had no spin, and at the highest stress a start from parallel moments found no lower state. With no load, the cell was also relaxed from a shake, which found nothing over 0.015 eV lower. It was then relaxed with each unlike bond of the guest pulled open by 1 Å, which found nothing over 0.01 eV lower. The pure host's path, on its own usual k-mesh, was tested near its highest stress, and further back if it was unstable there. The test took the phonons by finite displacements (Phonopy), at the 16 wavevectors of a supercell of 32 atoms with 64 k-points, and long waves in every direction from the elastic constants under that stress. It misses instabilities at other wavevectors, and any that has healed by that strain. Wavevectors are in the conventional cell's reciprocal vectors. Gaps are those on the k-mesh. There is no spin–orbit coupling, zero-point motion or temperature.", "known_errors": "Values of this sort haven't been checked against measurements. In a sample of cases, a finer k-mesh with less smearing moved most peaks by under 1%, but several metals' by up to 7%. Where a curve pauses, the mesh can also decide whether that pause counts as the first peak, and so change the value severalfold. Single points in a second code, our DFT code, on the same structures gave most peak stresses within 2%, and all over 1 GPa within 6%. Where PBEsol's peak was estimated in the same way as HSE06's, as a test, it missed that functional's own by 1% at the median, but by over 10% in a few cases. ", "doubts": ["Some of these results are doubtful; see the notes after them."], "peak_stress_GPa": {"r2SCAN": 6.4, "PBEsol": 4.84, "RPBE": 5.06, "HSE06": 7.36}, "agreement": "The methods span 2.52 GPa, or 43% of their mean size.", "strain_at_the_peak_percent": {"r2SCAN": 28.0, "PBEsol": 24.5, "RPBE": 24.5}, "how_the_path_ends": {"r2SCAN, PBEsol and RPBE": "The stress passes through a smooth peak."}, "earlier_instability": "Whether a distortion that the path forbids sets in earlier wasn't tested. In r²SCAN, in the pure host, no tested phonon or long wave is clearly unstable at a strain of 24.5%, where the stress is 98% of its highest.", "pure_host_peak_stress_on_the_same_k_points_GPa": {"r2SCAN": 6.19, "PBEsol": 4.73, "RPBE": 4.94}, "change_from_the_pure_host_percent": {"r2SCAN": 3.4, "PBEsol": 2.3, "RPBE": 2.5}, "agreement_on_the_change": "The methods agree on the sign. They span 1.1 percentage points, or 40% of their mean size.", "unstrained_crystal": {"space_group": "F-43m (216)", "conventional_cell_to_which_the_indices_refer_as_a_mean_over_the_supercell": {"r2SCAN": {"a_ang": 5.663}, "PBEsol": {"a_ang": 5.655}, "RPBE": {"a_ang": 5.795}}, "volume_that_the_guest_adds_good_to_about_1_r2SCAN_ang3": -3.4, "structure_r2SCAN": {"cell_ang": [[-2.312, 4.005, 6.54], [-2.312, -4.005, 6.54], [4.624, 0.0, 6.54]], "atoms_ang": ["Ge 0.000 0.000 2.423", "Ge 2.312 0.000 3.270", "Ge 2.339 0.000 5.732", "Ge -1.156 -2.002 3.270", "Ge -1.170 -2.026 5.732", "Ge 1.156 -2.002 6.539", "Ge 1.156 -2.003 8.992", "Ge -1.156 2.002 3.270", "Ge -1.170 2.026 5.732", "Ge 1.156 2.002 6.539", "Ge 1.156 2.003 8.992", "Ge -2.312 0.000 6.539", "Ge -2.313 0.000 8.992", "Ge 0.000 0.000 9.809", "Ge 0.000 0.000 12.263", "Si 0.000 0.000 0.000"]}}, "path_r2SCAN": {"columns": ["strain_percent", "stress_GPa", "energy_meV_per_atom", "volume_change_percent", "strain_along_z_percent", "the_Ge–Ge_bond_that_stretches_most_ang", "gap_eV"], "rows": ["0.0 | 0.0 | 0.0 | 0.0 | 0.0 | 2.462 | 0.45", "1.4 | 0.66 | 0.6 | -0.1 | 0.0 | 2.466 | 0.36", "3.5 | 1.6 | 4.0 | 0.0 | 0.0 | 2.472 | 0.22", "7.0 | 2.99 | 15.6 | -0.1 | 0.1 | 2.482 | 0.0", "10.5 | 4.18 | 33.7 | -0.2 | 0.2 | 2.492 | 0.0", "14.0 | 5.02 | 57.0 | -0.2 | 0.3 | 2.503 | 0.0", "17.5 | 5.68 | 84.2 | -0.4 | 0.4 | 2.512 | 0.0", "21.0 | 6.16 | 114.6 | -0.8 | 0.3 | 2.519 | 0.0", "24.5 | 6.34 | 146.6 | -1.2 | 0.3 | 2.528 | 0.0", "28.0 | 6.4 | 179.2 | -1.7 | 0.2 | 2.539 | 0.0", "31.5 | 6.37 | 211.9 | -2.3 | 0.1 | 2.553 | 0.0", "35.0 | 6.22 | 244.3 | -2.9 | -0.2 | 2.564 | 0.0"]}, "path_PBEsol_strain_percent_and_stress_GPa": "0.0 0.0; 1.4 0.58; 3.5 1.39; 7.0 2.57; 10.5 3.47; 14.0 4.13; 17.5 4.62; 21.0 4.79; 24.5 4.84; 28.0 4.8; 31.5 4.58", "path_RPBE_strain_percent_and_stress_GPa": "0.0 0.0; 1.4 0.53; 3.5 1.28; 7.0 2.4; 10.5 3.36; 14.0 4.13; 17.5 4.69; 21.0 5.04; 24.5 5.06; 28.0 4.98; 31.5 4.92", "at_the_highest_stress_r2SCAN": {"space_group": "Cm (8)", "stresses_xx_yy_zz_yz_xz_xy_GPa_tension_positive": [0.04, 0.04, 0.04, 0.0, 6.4, 0.0], "bonds_in_the_cell_with_their_lengths_unstrained_and_here_ang": ["2 Ge–Ge: 2.46 to 2.54", "3 Ge–Ge: 2.45 to 2.52", "5 Ge–Ge: 2.45 to 2.51", "2 Ge–Ge: 2.46 to 2.52", "1 Ge–Si: 2.42 to 2.47", "2 Ge–Ge: 2.46 to 2.51", "1 Ge–Si: 2.42 to 2.46", "6 Ge–Ge: 2.46 to 2.45", "8 Ge–Ge: 2.45 to 2.44", "2 Ge–Si: 2.42 to 2.40"], "structure": {"cell_ang": [[-0.369, 4.128, 6.555], [-0.369, -4.128, 6.555], [6.232, 0.0, 6.555]], "atoms_ang": ["Ge 0.712 0.000 2.376", "Ge 3.069 0.000 3.320", "Ge 3.888 0.000 5.720", "Ge -0.223 -2.060 3.313", "Ge 0.529 -2.089 5.712", "Ge 2.891 -2.060 6.588", "Ge 3.654 -2.068 8.981", "Ge -0.223 2.060 3.313", "Ge 0.529 2.089 5.712", "Ge 2.891 2.060 6.588", "Ge 3.654 2.068 8.981", "Ge -0.409 0.000 6.589", "Ge 0.351 0.000 8.977", "Ge 2.706 0.000 9.867", "Ge 3.473 0.000 12.259", "Si -0.028 0.000 0.025"]}}, "gaps_there_on_HSE06's_mesh_eV": {"HSE06": 0.0, "r2SCAN": 0.0}, "notes_on_the_results": {"doubts": ["HSE06's estimate is rough, since on its coarser k-mesh the same estimate of r²SCAN's own stress is 26% off."]}, "run_times": ["r²SCAN relaxation of the crystal, in VASP, 2 runs (2 atoms): 35 to 154 s each on 16 vCPUs (AMD EPYC).", "r²SCAN relaxations of the crystal with its guest, in VASP, 2 runs (16 atoms): 2,132 to 2,600 s each on 32 vCPUs (AMD EPYC, Intel Xeon).", "r²SCAN relaxation of the crystal, in VASP (16 atoms): 4,373 s on 32 vCPUs (AMD EPYC).", "r²SCAN relaxations along the path, in VASP, 11 runs (16 atoms): 1,586 to 12,911 s each on 32 vCPUs (AMD EPYC, Intel Xeon).", "r²SCAN relaxations along the path, in VASP, 7 runs (2 atoms): 726 to 1,581 s each on 16 vCPUs (AMD EPYC, Intel Xeon).", "r²SCAN phonons and stiffness of the unstrained crystal, in VASP (32 atoms): 3,230 s on 32 vCPUs (AMD EPYC).", "r²SCAN phonons and stiffness of the strained crystal, in VASP (32 atoms): 5,854 s on 32 vCPUs (Intel Xeon).", "r²SCAN single point at the peak, and a trial of moments, in VASP (16 atoms): 1,707 s on 32 vCPUs (Intel Xeon).", "HSE06 single point at the peak, in VASP (16 atoms): 1,268 s on 32 vCPUs (Intel Xeon).", "r²SCAN single point at the peak, in VASP (16 atoms): 144 s on 32 vCPUs (AMD EPYC).", "PBEsol relaxation of the crystal, in VASP (16 atoms): 746 s on 32 vCPUs (AMD EPYC).", "PBEsol relaxations along the path, in VASP, 8 runs (16 atoms): 1,225 to 3,881 s each on 32 vCPUs (AMD EPYC, Intel Xeon).", "PBEsol relaxation of the crystal, in VASP (2 atoms): 47 s on 16 vCPUs (AMD EPYC).", "PBEsol relaxations along the path, in VASP (2 atoms): 526 s on 16 vCPUs (AMD EPYC).", "RPBE relaxation of the crystal, in VASP (16 atoms): 1,317 s on 32 vCPUs (AMD EPYC).", "RPBE relaxations along the path, in VASP, 6 runs (16 atoms): 1,273 to 2,051 s each on 32 vCPUs (AMD EPYC, Intel Xeon).", "RPBE relaxation of the crystal, in VASP (2 atoms): 286 s on 16 vCPUs (AMD EPYC).", "RPBE relaxations along the path, in VASP (2 atoms): 551 s on 16 vCPUs (AMD EPYC)."]}